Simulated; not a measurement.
{"formula": "Sr2CuIn7", "space_group": "P-4m2", "property": "orbital make-up of the electronic states", "method": {"name": "r²SCAN, with Löwdin's projections of the states", "program": "our DFT code", "known_error": "In our tests on 61 crystals, our DFT code and VASP agreed within 0.05 eV on a centre and 1 point on a share nine times in ten, but another choice of orbitals often changes a share by 10 to 60% of itself, and typically moves a centre by 0.1 eV, or by 0.3 for an early metal's d and 0.7 for a metal's p."}, "notes": ["Our DFT code projects the states on free atoms' orbitals, made orthogonal by Löwdin's method, and our own script averages over energy, so counts and shares are approximate.", "A shell's centre is the mean energy of the middle 80% of its filled states, over all its element's atoms, and its marks are the means around their 10% and 90% points. Its count includes its share of the bonds, so a formally empty shell has one too.", "Energies are from the Fermi level, and states are counted down to −12 eV, or −17 for In 5s and In 5p. A shell may have gaps between its marks, so its centre is a mean and needn't be a level. Weight in a distant band can pull a mark far out, and the centre too.", "Densities of states are of both spins, and are converged to about 5%, except beside narrow peaks and in dips. Those at the Fermi level are averaged over about 0.1 eV, so beside a steep edge they take in its tail.", "The rest of the states lies in shells that aren't named, such as most elements' outer s, or in no orbital, as between the atoms. Most metals' empty p shells aren't projected on, so their neighbours' counts and shares take in part of that weight.", "The empty d shell of Sr is projected on for the shares, and not for the counts.", "The d shell of Sr is wide enough to take in part of the neighbours' states, so its weight at the Fermi level can be too high.", "These states are calculated without spin–orbit coupling, which would split In 5p."], "structure": {"cell": {"a": 4.701, "c": 12.281}, "sites": [["Sr", "2g", 0, 0.5, 0.2359], ["Cu", "1a", 0, 0, 0], ["In", "1b", 0.5, 0.5, 0], ["In", "1c", 0.5, 0.5, 0.5], ["In", "1d", 0, 0, 0.5], ["In", "2g", 0, 0.5, 0.6458], ["In", "2g", 0, 0.5, 0.8747]], "relaxed_in": "r²SCAN", "starting_structure": "a guess, made by putting other elements into a known structure and scaling its cell"}, "values": {"filled_shells": {"Cu 3d": {"electrons_per_atom": 9.8, "centre_eV": -2.65, "lower_mark_eV": -3.0, "upper_mark_eV": -2.1}, "In 5s": {"electrons_per_atom": 1.1, "centre_eV": -5.93, "lower_mark_eV": -8.7, "upper_mark_eV": -2.0}, "In 5p": {"electrons_per_atom": 2.4, "centre_eV": -2.89, "lower_mark_eV": -7.0, "upper_mark_eV": -0.6}}, "states_at_the_fermi_level_per_eV_per_atom": 0.26, "mean_states_per_eV_per_atom_in_ranges_from_the_fermi_level": {"−1.5 to 0 eV": 0.42, "−0.3 to 0 eV": 0.32, "0 to 0.3 eV": 0.24, "0 to 1.5 eV": 0.37}, "shares_at_the_fermi_level_percent": {"In 5p": 60, "Sr 4d": 19, "In 5s": 11, "Cu 3d": 3, "the rest": 7}, "states_at_the_fermi_level_per_eV_per_atom_of_its_element": {"Sr 4d": 0.25, "Cu 3d": 0.08, "In 5s": 0.04, "In 5p": 0.22}}, "ground_state": {"method": "r²SCAN", "program": "our DFT code", "energy_above_hull_meV_per_atom": 51, "magnetic_order": "none"}, "notes_on_the_results": {"notes": ["Within 1.5 eV of the Fermi level the density of states, per eV and atom and averaged over about 0.1 eV, is highest (0.61) at +1.15 eV. Within 1.5 eV of the Fermi level it is lowest (0.23) at +0.80 eV."]}, "run_times": {"this_property": ["Our DFT code, r²SCAN single point with density of states, 2 runs (10 atoms, 192 k-points, 1,176-point k-mesh for the density of states): 36 to 40 s each on 16 vCPUs (AMD EPYC).", "Of these, the runs added for the analysis of the shells (methods run: r²SCAN) used 11 vCPU-minutes.", "Of these, the runs added for the analysis of the Fermi level (methods run: r²SCAN) used 9.6 vCPU-minutes.", "A calculation may also rest on runs that weren't added for it."]}}